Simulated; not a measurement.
{"subject": "A substitution in water: the Si–O bond of Si(CH₃)₂(OH)–OH, attacked in water by water, helped by H₃PO₄, with 3 further water molecules", "context": "The cluster is a free molecule that stands for one site of a low-k organosilicate, with no lattice to hold it. The etchant is met in hot phosphoric acid. Clusters and etchants are crossed systematically, so this needn't be a workable etch, and one step's rate isn't a film's etch rate.", "cluster_smiles": "C[Si:1](C)(O)[OH:2]", "etchant_smiles": "[OH2:3].OP(O)(O)=O", "numbered_atoms": "1 is the centre, 2 leaves it, and 3 or an atom like it attacks. Protons on N, O, S and halogens are free to move, so the names are of the starting forms.", "total_charge": 0, "method": {"search": "A learned potential (OrbMol-v2), with a correction for the solvent that we fitted to DFT, searched at random for the complexes, intermediates and saddles, with protons passing directly or by way of the other molecules. It kept only paths on which the named etchant breaks the named bond, though a water may bind the centre too, and which leave the cluster's other bonds whole. So an attack by another of the molecules, on another bond or on a capping group may be faster. Most of that search ran on a quicker network that we taught to copy the potential, which then refined the lowest. All structures are closed shells, so no path by way of radicals, or of the solid's own electrons and holes, was searched.", "structures_and_vibrations": "B3LYP-D4 in PySCF, in a C-PCM continuum of water with SMD's radii (but at least 2 Å for metals), then converged the lowest candidates, followed each saddle downhill to both its ends by relaxations in short steps, and gave the vibrations, by differences of its forces. Its basis is def2-SVP on H to F, and def2-TZVP on heavier atoms without the main groups' f functions, with diffuse functions on N, chalcogens and halogens. Every structure, vibration and energy here is from DFT or beyond. ", "energies": "Final energies are single points by PySCF, in the def2-TZVPD basis with density fitting, in SMD's continuum of water at 25 °C, with SMD18's radii for Br and I and at least 2 Å for each metal. Elements past Kr have def2's scalar-relativistic core potentials, and there is no other relativity, no spin–orbit coupling and no counterpoise correction. The second continuum is C-PCM, with 1.2 times the van der Waals radii (1.32 Å for H, and at least 2.4 Å for metals) and no surface tensions. The values in a vacuum are on the same structures. There most ions with two or more negative charges don't bind their last electrons, which only the basis holds in.", "charges_and_bond_orders": "Charges, Wiberg's bond orders (both in intrinsic atomic orbitals) and frontier levels are ωB97M-V's in SMD. Atoms are numbered by their lines in that point's own structure, and angles are in degrees.", "free_energies": "A free energy adds to each method's energy the zero-point and thermal terms of a rigid rotor and harmonic oscillator, with Grimme's free-rotor entropy for soft modes, at 1 mol/L. Each state is the lowest arrangement that was found for it, with no symmetry number or entropy of conformers, so values are for one bond. Changes of conformer and of hydrogen bonds, the moves of protons away from an intermediate's centre or within the reactants' and products' complexes, and a metal's uptake of water are all taken to be fast.", "barriers_and_rates": "The barrier is the largest rise in free energy along the path, from the separate reactants, their complex, or any intermediate that is reached before that rise's top. B3LYP-D4, with estimated thermal terms, judges which minima off the path are so reached. But where such a minimum seemed deep enough to raise the barrier, and its way in lay within about 30 kJ/mol of that top, ωB97M-V at 25 °C settles it for all methods. Every method's barrier is along the path that is lowest by ωB97M-V, which needn't be its own lowest. Rates are Eyring's, with no tunnelling or recrossing. The continuum is that of pure water at 25 °C at every temperature, which is a rough stand-in for a hot or concentrated bath, and its own entropy is counted in the energy. Bringing molecules together costs a gas's entropy here, so a barrier from the separate reactants probably grows too fast with temperature, by roughly 15 kJ/mol in 100 K, and these rates give no reliable activation energy."}, "known_errors": "These calculations missed their check against measurements, in every method. On 31 measured rates of molecules in water, ωB97M-V's barriers are 13 kJ/mol (17%) off on average, which is over a hundredfold in rate. It orders 49 of 53 clearly different pairs of molecules' rates rightly, but its differences are about as far off as the measured ones are large. Against 19 etch rates of Si, Ge and their compounds, each taken as one site's barrier, it's 27 kJ/mol (30%) off, and orders only 16 of 21 clear pairs rightly, so it doesn't predict selectivities. Its 22 activation energies are 30 kJ/mol (51%) too low on average. No molecule tested an oxidation, fluoride's attack on Si, or any bond of Si or Ge but Si–O, and nothing tested HfO₂, ZrO₂, a low-k film or any III–V compound but AlN. For Si–O bonds, ωB97M-V's barriers are 13 kJ/mol (19%) too high on average for four methylsiloxanes with H₃O⁺ and OH⁻, but 30 (30%) too low against six etch rates of silica. Water's own path also runs in such a bath, so a barrier above water's doesn't mean that this etchant slows the step. In our own tests, three new searches in place of the one, with an earlier and less thorough way of following them up, moved 102 barriers by 4 kJ/mol (6%) on average, 13 of them by over 10, and by at most 26. Converging and vibrating the structures again in a triple-zeta basis on every atom moved 21 smaller cases' barriers by 1.2 kJ/mol (1.4%) on average, and by at most 4. The forces leave out the grid's response. Adding it, on a finer grid, moved 34 structures' free energies by 0.3 kJ/mol on average (0.4% of a typical barrier), and by at most 3.", "separate_reactants": {"about": "The zero of every level is the cluster alone at 1 mol/L, and the etchant together with its waters at 1 mol/L, each in the continuum.", "cluster": {"centre": "Si2", "centre's_charge": 1.74, "centre's_neighbours": [{"atoms": "Si2–O5", "group": "OH, which leaves", "length_ang": 1.668, "bond_order": 0.74, "charge": -0.92, "hydrogen_bonds_accepted": 0}, {"atoms": "Si2–C1", "group": "CH₃", "length_ang": 1.849, "bond_order": 0.83, "charge": -0.93, "angle_from_the_leaving_atom": 106}, {"atoms": "Si2–C3", "group": "CH₃", "length_ang": 1.857, "bond_order": 0.8, "charge": -0.94, "angle_from_the_leaving_atom": 110}, {"atoms": "Si2–O4", "group": "OH", "length_ang": 1.668, "bond_order": 0.74, "charge": -0.92, "hydrogen_bonds_accepted": 0, "angle_from_the_leaving_atom": 110}], "highest_filled_eV": -10.526, "lowest_empty_eV": 0.818}, "etchant_with_its_waters": {"molecules": "H₃PO₄ + 4 H₂O", "highest_filled_eV": -11.133}}, "mechanism": "direct: no adduct of the new group was found to lie on the path", "lowest_path_found": [{"point": "the reactants' complex", "molecules": "SiC₂H₈O₂ + H₃PO₄ + 4 H₂O", "free_energy_at_25_C_kJ_per_mol": {"ωB97M-V": 10.7, "PBE0-D3(BJ)": 1.8, "r²SCAN-D4": 0.3, "LC-ωPBE-D3(BJ)": 9.4, "ωB97M-V in C-PCM": 3.7}, "energy_without_thermal_terms_by_ωB97M-V_kJ_per_mol": -51.1, "centre": "Si2", "centre's_charge": 1.72, "centre's_neighbours": [{"atoms": "Si2–O5", "group": "OH, which leaves", "length_ang": 1.668, "bond_order": 0.73, "charge": -0.89, "hydrogen_bonds_accepted": 1}, {"atoms": "Si2–C1", "group": "CH₃", "length_ang": 1.854, "bond_order": 0.82, "charge": -0.93, "angle_from_the_leaving_atom": 111}, {"atoms": "Si2–C3", "group": "CH₃", "length_ang": 1.849, "bond_order": 0.83, "charge": -0.93, "angle_from_the_leaving_atom": 106}, {"atoms": "Si2–O4", "group": "OH", "length_ang": 1.673, "bond_order": 0.72, "charge": -0.88, "hydrogen_bonds_accepted": 1, "angle_from_the_leaving_atom": 107}]}, {"point": "saddle 1", "what": "Between the two ends of its descents, Si2–O6 forms, Si2–O5 breaks and H29 moves from O9 to O5.", "unstable_mode_per_cm": "131i", "that_mode_mostly_changes": ["Si2–O6"], "free_energy_at_25_C_kJ_per_mol": {"ωB97M-V": 83.4, "PBE0-D3(BJ)": 87.2, "r²SCAN-D4": 83.6, "LC-ωPBE-D3(BJ)": 86.8, "ωB97M-V in C-PCM": 86.3}, "energy_without_thermal_terms_by_ωB97M-V_kJ_per_mol": 24.0, "centre": "Si2", "centre's_charge": 1.67, "centre's_neighbours": [{"atoms": "Si2–O5", "group": "OH₂, which leaves", "length_ang": 1.877, "bond_order": 0.43, "charge": -0.71, "hydrogen_bonds_accepted": 0}, {"atoms": "Si2–C1", "group": "CH₃", "length_ang": 1.861, "bond_order": 0.84, "charge": -0.9, "angle_from_the_leaving_atom": 97}, {"atoms": "Si2–C3", "group": "CH₃", "length_ang": 1.846, "bond_order": 0.87, "charge": -0.9, "angle_from_the_leaving_atom": 98}, {"atoms": "Si2–O4", "group": "OH", "length_ang": 1.641, "bond_order": 0.8, "charge": -0.92, "hydrogen_bonds_accepted": 0, "angle_from_the_leaving_atom": 92}, {"atoms": "Si2–O6", "group": "OH₂", "length_ang": 2.373, "bond_order": 0.18, "charge": -0.76, "hydrogen_bonds_accepted": 0, "angle_from_the_leaving_atom": 173}], "other_changing_bonds": [{"atoms": "O5–H29", "length_ang": 1.048, "bond_order": 0.61}, {"atoms": "O9–H29", "length_ang": 1.466, "bond_order": 0.22}]}, {"point": "the products' complex", "molecules": "SiC₂H₈O₂ + H₃PO₄ + 4 H₂O", "free_energy_at_25_C_kJ_per_mol": {"ωB97M-V": 17.0, "PBE0-D3(BJ)": 9.3, "r²SCAN-D4": 8.1, "LC-ωPBE-D3(BJ)": 16.9, "ωB97M-V in C-PCM": 11.1}, "energy_without_thermal_terms_by_ωB97M-V_kJ_per_mol": -47.3, "centre": "Si2", "centre's_charge": 1.72, "centre's_neighbours": [{"atoms": "Si2–O5", "group": "OH₂, which leaves", "length_ang": 6.821, "bond_order": 0, "charge": -0.76, "hydrogen_bonds_accepted": 1}, {"atoms": "Si2–C1", "group": "CH₃", "length_ang": 1.851, "bond_order": 0.82, "charge": -0.93}, {"atoms": "Si2–C3", "group": "CH₃", "length_ang": 1.851, "bond_order": 0.83, "charge": -0.93}, {"atoms": "Si2–O4", "group": "OH", "length_ang": 1.681, "bond_order": 0.7, "charge": -0.87, "hydrogen_bonds_accepted": 1}, {"atoms": "Si2–O13", "group": "OH", "length_ang": 1.659, "bond_order": 0.75, "charge": -0.89, "hydrogen_bonds_accepted": 1}]}], "barrier": {"at_25_C_kJ_per_mol": {"ωB97M-V": 83.4, "PBE0-D3(BJ)": 87.2, "r²SCAN-D4": 83.6, "LC-ωPBE-D3(BJ)": 86.8, "ωB97M-V in C-PCM": 86.3}, "range_over_the_methods_kJ_per_mol": 3.8, "that_range_as_percent_of_ωB97M-V's_barrier": 5, "by_ωB97M-V_it_runs": "from the separate reactants to saddle 1", "its_parts_by_ωB97M-V_kJ_per_mol": {"energy_in_a_vacuum": 7.8, "the_continuum": 16.2, "zero_point_energy": 8.5, "thermal_enthalpy": 1.0, "minus_T_times_entropy": 49.9}, "the_same_rise_by_the_structures'_B3LYP-D4_kJ_per_mol": 85.7}, "rates": [{"celsius": 25, "barrier_by_ωB97M-V_kJ_per_mol": 83.4, "log10_of_the_rate_per_second_with_1_mol_per_L_of_etchant": {"ωB97M-V": -1.8, "PBE0-D3(BJ)": -2.5, "r²SCAN-D4": -1.9, "LC-ωPBE-D3(BJ)": -2.4, "ωB97M-V in C-PCM": -2.3}, "log10_of_the_dilute_rate_constant_from_the_separate_reactants_by_ωB97M-V_L_per_mol_s": -1.8}, {"celsius": 80, "barrier_by_ωB97M-V_kJ_per_mol": 93.5, "log10_of_the_rate_per_second_with_1_mol_per_L_of_etchant": {"ωB97M-V": -1.0, "PBE0-D3(BJ)": -1.5, "r²SCAN-D4": -1.0, "LC-ωPBE-D3(BJ)": -1.5, "ωB97M-V in C-PCM": -1.4}}, {"celsius": 160, "barrier_by_ωB97M-V_kJ_per_mol": 108.2, "log10_of_the_rate_per_second_with_1_mol_per_L_of_etchant": {"ωB97M-V": -0.1, "PBE0-D3(BJ)": -0.6, "r²SCAN-D4": -0.1, "LC-ωPBE-D3(BJ)": -0.5, "ωB97M-V in C-PCM": -0.4}}], "another_path": {"mechanism": "associative: the centre takes a new group, and the bond breaks afterwards", "points": ["the reactants' complex", {"point": "saddle 2", "what": "Between the two ends of its descents, Si2–O14 forms, H22 moves from O13 to O5 and H25 moves from O11 to O13.", "unstable_mode_per_cm": "117i", "that_mode_mostly_changes": ["Si2–O14"], "free_energy_at_25_C_kJ_per_mol": {"ωB97M-V": 80.4, "PBE0-D3(BJ)": 80.3, "r²SCAN-D4": 76.3, "LC-ωPBE-D3(BJ)": 82.1, "ωB97M-V in C-PCM": 87.6}, "energy_without_thermal_terms_by_ωB97M-V_kJ_per_mol": 12.6, "note": "By ωB97M-V, with the thermal terms, it lies under a neighbouring minimum, and so is no barrier from that side.", "centre": "Si2", "centre's_charge": 1.67, "centre's_neighbours": [{"atoms": "Si2–O5", "group": "OH₂, which leaves", "length_ang": 1.86, "bond_order": 0.45, "charge": -0.7, "hydrogen_bonds_accepted": 0}, {"atoms": "Si2–C1", "group": "CH₃", "length_ang": 1.852, "bond_order": 0.86, "charge": -0.9, "angle_from_the_leaving_atom": 95}, {"atoms": "Si2–C3", "group": "CH₃", "length_ang": 1.857, "bond_order": 0.85, "charge": -0.9, "angle_from_the_leaving_atom": 94}, {"atoms": "Si2–O4", "group": "OH", "length_ang": 1.65, "bond_order": 0.77, "charge": -0.89, "hydrogen_bonds_accepted": 1, "angle_from_the_leaving_atom": 97}, {"atoms": "Si2–O14", "group": "OH₂", "length_ang": 2.316, "bond_order": 0.2, "charge": -0.75, "hydrogen_bonds_accepted": 0, "angle_from_the_leaving_atom": 176}], "other_changing_bonds": [{"atoms": "O5–H22", "length_ang": 1.054, "bond_order": 0.6}, {"atoms": "O13–H22", "length_ang": 1.46, "bond_order": 0.23}]}, {"point": "intermediate 1", "what": "an adduct", "molecules": "SiC₂H₁₁O₃⁺ + H₂PO₄⁻ + 3 H₂O", "free_energy_at_25_C_kJ_per_mol": {"ωB97M-V": 84.1, "PBE0-D3(BJ)": 85.0, "r²SCAN-D4": 81.6, "LC-ωPBE-D3(BJ)": 87.3, "ωB97M-V in C-PCM": 96.6}, "energy_without_thermal_terms_by_ωB97M-V_kJ_per_mol": 10.3, "centre": "Si2", "centre's_charge": 1.66, "centre's_neighbours": [{"atoms": "Si2–O5", "group": "OH₂, which leaves", "length_ang": 2.045, "bond_order": 0.32, "charge": -0.7, "hydrogen_bonds_accepted": 0}, {"atoms": "Si2–C1", "group": "CH₃", "length_ang": 1.862, "bond_order": 0.83, "charge": -0.9, "angle_from_the_leaving_atom": 88}, {"atoms": "Si2–C3", "group": "CH₃", "length_ang": 1.86, "bond_order": 0.85, "charge": -0.9, "angle_from_the_leaving_atom": 87}, {"atoms": "Si2–O4", "group": "OH", "length_ang": 1.656, "bond_order": 0.77, "charge": -0.9, "hydrogen_bonds_accepted": 1, "angle_from_the_leaving_atom": 91}, {"atoms": "Si2–O14", "group": "OH₂", "length_ang": 1.963, "bond_order": 0.38, "charge": -0.7, "hydrogen_bonds_accepted": 0, "angle_from_the_leaving_atom": 175}]}, {"point": "saddle 3", "what": "Between the two ends of its descents, Si2–O5 breaks, H28 moves from O12 to O7 and H33 moves from O14 to O12.", "unstable_mode_per_cm": "118i", "that_mode_mostly_changes": ["Si2–O5"], "free_energy_at_25_C_kJ_per_mol": {"ωB97M-V": 85.9, "PBE0-D3(BJ)": 86.4, "r²SCAN-D4": 82.5, "LC-ωPBE-D3(BJ)": 89.6}, "energy_without_thermal_terms_by_ωB97M-V_kJ_per_mol": 14.7, "centre": "Si2", "centre's_charge": 1.67, "centre's_neighbours": [{"atoms": "Si2–O5", "group": "OH₂, which leaves", "length_ang": 2.351, "bond_order": 0.19, "charge": -0.74, "hydrogen_bonds_accepted": 0}, {"atoms": "Si2–C1", "group": "CH₃", "length_ang": 1.857, "bond_order": 0.84, "charge": -0.9, "angle_from_the_leaving_atom": 84}, {"atoms": "Si2–C3", "group": "CH₃", "length_ang": 1.853, "bond_order": 0.86, "charge": -0.9, "angle_from_the_leaving_atom": 83}, {"atoms": "Si2–O4", "group": "OH", "length_ang": 1.648, "bond_order": 0.78, "charge": -0.9, "hydrogen_bonds_accepted": 1, "angle_from_the_leaving_atom": 87}, {"atoms": "Si2–O14", "group": "OH₂", "length_ang": 1.861, "bond_order": 0.46, "charge": -0.7, "hydrogen_bonds_accepted": 0, "angle_from_the_leaving_atom": 175}], "other_changing_bonds": [{"atoms": "O12–H33", "length_ang": 1.461, "bond_order": 0.23}, {"atoms": "O14–H33", "length_ang": 1.053, "bond_order": 0.6}]}, "the products' complex"], "barrier_at_25_C_kJ_per_mol": {"ωB97M-V": 85.9, "PBE0-D3(BJ)": 86.4, "r²SCAN-D4": 82.5, "LC-ωPBE-D3(BJ)": 89.6}}, "starts_in_the_search": 10463, "series": ["Si–OH, with OH or CH₃ on the centre, in which what changes is the number of CH₃ groups on the centre", "Si(CH₃)₂(OH)–OH with each etchant"], "structures_ang": {"the separate cluster": ["C 1.542 0.029 0.908", "Si 0.007 0.351 -0.070", "C -1.054 -1.139 -0.388", "O 0.514 1.004 -1.518", "O -0.861 1.484 0.795", "H 1.293 -0.378 1.901", "H 2.119 0.958 1.053", "H 2.187 -0.698 0.390", "H -1.390 -1.589 0.561", "H -0.496 -1.903 -0.954", "H -1.950 -0.868 -0.972", "H -0.137 1.092 -2.231", "H -1.775 1.659 0.525"], "the reactants' complex": ["C -2.830 1.407 0.488", "Si -2.070 -0.135 -0.207", "C -3.255 -1.240 -1.098", "O -0.831 0.293 -1.246", "O -1.392 -1.057 1.007", "O 1.651 2.211 1.083", "O 1.251 -0.473 1.329", "P 1.994 -1.247 0.281", "O 1.462 -0.910 -1.161", "O 3.534 -1.002 0.255", "O 1.922 -2.798 0.476", "O -0.524 -3.621 0.592", "O 0.058 2.786 -1.064", "O 4.155 1.496 0.227", "H -3.653 1.152 1.175", "H -3.238 2.044 -0.314", "H -2.084 1.994 1.049", "H -4.021 -1.628 -0.407", "H -2.728 -2.099 -1.544", "H -3.768 -0.692 -1.905", "H -0.527 1.249 -1.230", "H -0.488 -0.779 1.296", "H 1.426 1.266 1.277", "H 1.532 2.694 1.915", "H 0.969 -3.172 0.506", "H 0.548 -0.464 -1.205", "H 3.815 -0.015 0.213", "H -0.835 -3.959 -0.263", "H -0.981 -2.750 0.712", "H 0.662 2.673 -0.289", "H 0.633 3.039 -1.803", "H 4.306 1.834 -0.670", "H 3.304 1.904 0.524"], "saddle 1": ["C 1.199 -0.427 -0.362", "Si 0.628 -0.393 1.409", "C 1.326 -1.598 2.621", "O -0.790 0.304 1.850", "O 1.619 1.110 1.940", "O -0.855 -2.095 0.680", "O -0.973 4.533 -0.321", "P -0.442 3.017 -0.343", "O 0.751 3.034 0.579", "O 0.031 2.790 -1.837", "O -1.557 2.062 0.006", "O 0.426 -4.102 -0.726", "O -0.990 0.817 -3.223", "O -2.271 -0.352 -1.086", "H 0.391 -0.128 -1.044", "H 2.054 0.245 -0.525", "H 1.503 -1.449 -0.635", "H 0.844 -1.471 3.603", "H 1.181 -2.636 2.291", "H 2.407 -1.421 2.749", "H -1.158 0.989 1.233", "H -0.417 -2.809 0.160", "H 1.336 -3.820 -0.912", "H -1.429 -1.613 0.045", "H 2.587 1.058 1.858", "H -0.283 0.257 -3.578", "H -0.378 2.016 -2.344", "H 0.527 -4.910 -0.196", "H 1.300 1.952 1.403", "H -1.751 4.688 -0.882", "H -1.466 0.253 -2.567", "H -2.116 0.534 -0.675", "H -3.233 -0.437 -1.170"], "the products' complex": ["C 2.449 -1.733 -0.116", "Si 2.262 -0.037 0.604", "C 3.686 0.566 1.620", "O 2.046 0.961 -0.731", "O -3.852 -1.564 -2.007", "O -0.077 0.480 -2.352", "O -1.844 1.417 -0.700", "P -2.392 0.452 0.414", "O -1.472 -0.706 0.651", "O -2.644 1.350 1.667", "O -3.847 0.026 0.026", "O -1.172 -2.055 -1.780", "O 0.923 0.043 1.580", "O -0.413 2.126 2.719", "H 2.574 -2.480 0.684", "H 1.558 -2.006 -0.704", "H 3.328 -1.784 -0.778", "H 3.502 1.592 1.980", "H 4.615 0.570 1.028", "H 3.838 -0.082 2.498", "H -3.899 -0.588 -0.793", "H -2.885 -1.790 -2.055", "H -0.005 0.960 -3.191", "H 0.766 0.650 -1.858", "H -1.177 1.034 -1.365", "H 2.055 1.919 -0.583", "H -1.790 1.682 2.126", "H -0.735 -1.287 -2.202", "H -1.216 -1.766 -0.842", "H -4.050 -1.100 -2.836", "H 0.066 -0.316 1.225", "H 0.197 1.422 2.382", "H -0.394 2.045 3.686"], "saddle 2": ["C 0.083 3.048 -1.530", "Si -0.222 1.517 -0.534", "C -1.425 1.405 0.876", "O 0.967 0.381 -0.672", "O -1.384 0.761 -1.773", "O 0.850 -1.797 -2.339", "O 1.277 -1.428 1.236", "P 0.265 -2.544 1.090", "O 0.589 -3.375 -0.231", "O 0.483 -3.642 2.240", "O -1.184 -2.161 1.149", "O 1.507 0.604 2.990", "O -2.416 -1.421 -1.078", "O 1.094 2.499 1.101", "H 0.189 2.792 -2.597", "H 0.984 3.591 -1.213", "H -0.781 3.726 -1.435", "H -2.325 0.837 0.604", "H -0.963 0.929 1.752", "H -1.734 2.421 1.172", "H 1.130 -0.243 0.092", "H -1.816 -0.165 -1.518", "H 1.698 -1.910 -2.794", "H 0.918 -0.932 -1.868", "H -1.953 -1.727 -0.243", "H 0.705 -2.809 -1.056", "H 1.407 -3.921 2.354", "H 1.370 -0.203 2.428", "H 0.780 0.593 3.631", "H -1.078 0.703 -2.695", "H -2.254 -2.116 -1.735", "H 1.970 2.741 0.761", "H 1.269 1.848 1.834"], "intermediate 1": ["C -1.231 1.639 0.663", "Si 0.202 1.488 -0.517", "C 0.747 2.790 -1.728", "O 1.016 0.049 -0.600", "O -1.122 0.851 -1.940", "O 0.455 -2.344 -1.762", "O 1.110 -1.393 1.590", "P 0.087 -2.500 1.781", "O -1.385 -1.911 1.530", "O 0.302 -3.589 0.625", "O 0.078 -3.196 3.098", "O 1.496 0.797 3.023", "O -2.017 -1.501 -1.090", "O 1.374 2.222 0.877", "H -0.933 1.348 1.680", "H -2.093 1.029 0.365", "H -1.554 2.693 0.701", "H 1.683 3.283 -1.428", "H 0.891 2.360 -2.731", "H -0.034 3.564 -1.808", "H 1.092 -0.476 0.253", "H -1.573 -0.003 -1.677", "H 0.757 -1.429 -1.536", "H 0.948 -2.626 -2.547", "H -1.286 -2.016 -1.506", "H -1.618 -1.711 0.584", "H 0.425 -3.197 -0.283", "H 0.751 0.966 3.620", "H 1.308 -0.088 2.600", "H -0.740 0.692 -2.819", "H -2.847 -1.900 -1.392", "H 2.290 2.404 0.610", "H 1.423 1.706 1.761"], "saddle 3": ["C -1.227 1.663 0.646", "Si 0.274 1.549 -0.440", "C 0.719 2.764 -1.767", "O 1.000 0.078 -0.595", "O -1.268 0.814 -2.055", "O 0.451 -2.335 -1.739", "O 1.123 -1.337 1.601", "P 0.137 -2.475 1.821", "O -1.354 -1.934 1.592", "O 0.369 -3.564 0.669", "O 0.179 -3.160 3.144", "O 1.557 0.872 2.961", "O -2.048 -1.602 -1.000", "O 1.390 2.256 0.871", "H -0.963 1.397 1.682", "H -2.046 1.011 0.319", "H -1.593 2.703 0.652", "H 1.629 3.327 -1.510", "H 0.888 2.250 -2.725", "H -0.102 3.484 -1.910", "H 1.074 -0.468 0.249", "H -1.667 -0.031 -1.734", "H 0.741 -1.412 -1.543", "H 0.919 -2.622 -2.538", "H -1.289 -2.063 -1.429", "H -1.617 -1.768 0.644", "H 0.467 -3.176 -0.243", "H 1.353 -0.031 2.576", "H 0.840 1.064 3.585", "H -0.846 0.586 -2.898", "H -2.846 -2.082 -1.268", "H 2.290 2.512 0.604", "H 1.465 1.727 1.779"]}, "run_times": ["search by a learned potential (OrbMol-v2) plus a model of solvation (33 atoms): 992 s on 32 vCPUs (AMD EPYC).", "convergence of saddles, with the descents to their ends, by B3LYP-D4 in C-PCM water, in PySCF, 3 runs (33 atoms): 947 to 1,340 s each on 16 vCPUs (AMD EPYC, Intel Xeon).", "relaxation of the lowest candidates by B3LYP-D4 in C-PCM water, in PySCF, 4 runs (33 atoms): 259 to 648 s each on 16 vCPUs (AMD EPYC).", "vibrations by B3LYP-D4 in C-PCM water, in PySCF, 7 runs (33 atoms): 848 to 1,350 s each on 32 vCPUs (AMD EPYC, Intel Xeon).", "def2-TZVPD single points in PySCF, in four functionals in SMD water, and in ωB97M-V also in C-PCM and a vacuum, 8 runs (33 atoms): 739 to 1,092 s each on 8 vCPUs (AMD EPYC, Intel Xeon).", "search by a learned potential (OrbMol-v2) plus a model of solvation, 3 runs (13 to 20 atoms): 90 to 636 s each on 16 vCPUs (AMD EPYC, Intel Xeon).", "relaxation of the lowest candidates by B3LYP-D4 in C-PCM water, in PySCF, 2 runs (3 to 13 atoms): 17 to 119 s each on 4 vCPUs (AMD EPYC).", "vibrations by B3LYP-D4 in C-PCM water, in PySCF, 2 runs (3 to 13 atoms): 7 to 189 s each on 4 vCPUs (AMD EPYC).", "relaxation of the lowest candidates by B3LYP-D4 in C-PCM water, in PySCF, 2 runs (20 atoms): 146 to 182 s each on 8 vCPUs (AMD EPYC).", "vibrations by B3LYP-D4 in C-PCM water, in PySCF, 2 runs (20 atoms): 343 to 352 s each on 16 vCPUs (AMD EPYC, Intel Xeon).", "def2-TZVPD single points in PySCF, in four functionals in SMD water, and in ωB97M-V also in C-PCM and a vacuum, 4 runs (3 to 20 atoms): 18 to 464 s each on 4 vCPUs (AMD EPYC, Intel Xeon).", "search by a learned potential (OrbMol-v2) plus a model of solvation (3 atoms): 10 s on 4 vCPUs (AMD EPYC)."]}